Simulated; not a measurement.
{"series": "Wet etching by H₂F₃⁻, with 3 further water molecules: Si(OH)₃ bound to another Si through O", "what_changes": "the group that leaves", "about": "These values are gathered from the members' own records, and the series may have further members that aren't given here. A pair of members is compared in the methods that have both. The methods disagree on it if two put it in opposite orders, each by more than any stated margin, and it's otherwise too close to tell if one is within that margin. Signs are counted likewise. A percentage is null where the mean size is within the margin. Agreement between methods doesn't show that they're right.", "quantities": [{"quantity": "the free-energy barrier at 25 °C, in kJ/mol, as the largest rise from the separate reactants, their complex or an intermediate", "methods_and_checks": ["Each cluster is a free molecule, whose name gives the bond that breaks after a dash, or as atoms 1 and 2 of its SMILES, and one step's rate isn't a film's etch rate. The functionals' values are def2-TZVPD single points by PySCF 2.15.1, in SMD water unless another continuum is named, on B3LYP-D4's structures, which a learned potential proposed, and with B3LYP-D4's vibrations. Any CCSD(T) is Psi4 1.11's DLPNO, with MP2's correction to the basis limit and ωB97M-V's solvation. The separate reactants are the cluster alone, and the etchant with its waters, each at 1 mol/L but for water, which is pure. Every method's barrier is along the path whose top is the lowest found by ωB97M-V, though it may start from a minimum beside that path, and every method's highest free energy is on that same path, which needn't be the lowest by the other methods. These calculations missed their check against measurements. ωB97M-V's barriers are 13 kJ/mol (17%) off on average for molecules in water, and order 49 of 53 clearly different pairs rightly, but its differences are about as far off as the measured ones are large. Against films' etch rates it's 27 kJ/mol (30%) off for Si, Ge and their compounds, and 44 (54%) too low for metals' oxides. It orders only 24 of 35 clear pairs of films rightly, and wrongly makes nitride faster than silica in dilute HF, and Ge slower than Si in H₂O₂."], "members": [{"member": "Si(OH)₃–OSiH₃", "note": "Associative.", "ωB97M-V": 45.7, "PBE0-D3(BJ)": 54.1, "LC-ωPBE-D3(BJ)": 55.8, "ωB97M-V in C-PCM": 48.2}, {"member": "Si(OH)₃–OSi(OH)₃", "note": "Associative.", "ωB97M-V": 35.8, "PBE0-D3(BJ)": 41.7, "r²SCAN-D4": 40.8, "LC-ωPBE-D3(BJ)": 40.0, "ωB97M-V in C-PCM": 39.1}]}, {"quantity": "the path's highest free energy above the separate reactants at 25 °C, in kJ/mol", "methods_and_checks": ["Each cluster is a free molecule, whose name gives the bond that breaks after a dash, or as atoms 1 and 2 of its SMILES, and one step's rate isn't a film's etch rate. The functionals' values are def2-TZVPD single points by PySCF 2.15.1, in SMD water unless another continuum is named, on B3LYP-D4's structures, which a learned potential proposed, and with B3LYP-D4's vibrations. Any CCSD(T) is Psi4 1.11's DLPNO, with MP2's correction to the basis limit and ωB97M-V's solvation. The separate reactants are the cluster alone, and the etchant with its waters, each at 1 mol/L but for water, which is pure. Every method's barrier is along the path whose top is the lowest found by ωB97M-V, though it may start from a minimum beside that path, and every method's highest free energy is on that same path, which needn't be the lowest by the other methods. These calculations missed their check against measurements. ωB97M-V's barriers are 13 kJ/mol (17%) off on average for molecules in water, and order 49 of 53 clearly different pairs rightly, but its differences are about as far off as the measured ones are large. Against films' etch rates it's 27 kJ/mol (30%) off for Si, Ge and their compounds, and 44 (54%) too low for metals' oxides. It orders only 24 of 35 clear pairs of films rightly, and wrongly makes nitride faster than silica in dilute HF, and Ge slower than Si in H₂O₂."], "members": [{"member": "Si(OH)₃–OSiH₃", "ωB97M-V": 45.7, "PBE0-D3(BJ)": 54.1, "LC-ωPBE-D3(BJ)": 55.8, "ωB97M-V in C-PCM": 48.2}, {"member": "Si(OH)₃–OSi(OH)₃", "ωB97M-V": 32.0, "PBE0-D3(BJ)": 33.2, "r²SCAN-D4": 24.4, "LC-ωPBE-D3(BJ)": 40.0, "ωB97M-V in C-PCM": 38.5}]}]}